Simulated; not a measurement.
{"film": "amorphous In–Ga oxide (In:Ga = 3:1)", "defect": "an oxygen vacancy", "series": "Oxygen vacancies in amorphous In–Ga oxide (In:Ga = 3:1), from site to site", "method": "Plane-wave PAW DFT in our DFT code, at the one k-point (¼, ¼, ¼) and at the film's own fixed lattice. r²SCAN found the structures, with the middle of a smooth cutoff at 330 eV in the searches and then at 540 eV. HSE06, DD-PBE0 and HISS are single points at those structures, at 510 eV. DD-PBE0 has 1/ε∞ = 0.255 of exact exchange, by the film's calculated ε∞, and HISS is a double range-separated hybrid. An even number of electrons was relaxed without spin, and then tested for a lower magnetic state in r²SCAN, but in the hybrids only at saddles with a narrow gap. \"HSE06, relaxed\" is no single point, but has each structure converged again in HSE06. At each charge DFT relaxed starting structures about the site, and for a full shell that stayed there a learned potential proposed more. The lowest form at the site was taken, which needn't be the lowest in the cell. Where hops were searched, it then settled, step by step, into any lower minimum that it reaches with its electrons kept, either over less than 0.2 eV or, if that minimum is no hop away, by a way no higher than its lowest hop. Values are for the settled form unless they say otherwise. A vacancy lies at that O site of the perfect film which is left over when all O are matched to those by the least movement, so it can move while trapped electrons stay on some of the same metals. An ionised one often settles at another site, and its main level then includes that move. Annealing, which wasn't done, would let an ionised one find lower sites and the glass close up further about it, and so raise its levels. A hop moves an O or H by over 1.5 Å to another site, or changes what an H is bonded to. It keeps any trapped electrons at every minimum and saddle on its way, and in r²SCAN has a barrier back of at least 0.15 eV. Its barrier is r²SCAN's highest saddle over the start, with no zero-point energy or correction for images. Where it has several, those within 0.1 eV of that one were tested too, and some lower ones, as where its prefactor is large. Its rate adds the waiting time over any of them that lengthens the wait by a quarter or more in some method. An untested one may still be the slowest. A rate is along that one way, and counts no time in any minimum but the start. A hop's end may fall further. A single hop may be undone, so these aren't the activation energies of diffusion. Climbing-image nudged elastic bands (NEBs) ran towards the likeliest neighbouring minima. A saddle was sought at each hump, and any that converged was relaxed down both sides, until saddles, or NEBs with no hump, joined the two ends, or a few rounds had run. The lowest hops found are given, with each sort of end in turn. Rates are from harmonic transition-state theory with quantum modes and no thermal expansion, times Skodje and Truhlar's tunnelling factor for a parabolic barrier. A prefactor is one saddle's rate divided by exp(−barrier/kT), so it includes the zero-point energy, which the barrier leaves out. Every method's rate has r²SCAN's prefactor, in which any other mode within 15 cm⁻¹ of zero counts as 15. The modes are the whole cell's, at the lower cutoff. Structures and charges are r²SCAN's. In, Ga and Zn count as bonded to O within 2.65, 2.35 and 2.5 Å, and to H within 2.45, 2.2 and 2.25. A bond to O is broken or made if it passes that by 0.15 Å on both sides. Coordinates are in Å from the O, the vacant site, the H or the middle of two H.", "film's_making": "The film is modelled by 8 cubic, periodic and stoichiometric cells of 180 atoms, with no surface and no hydrogen of their own. A learned potential cooled each from a melt, at 10 K/ps from 1,900 to 700 K, at no pressure. r²SCAN relaxed the cells to zero pressure, though a cube keeps a shear stress of about 1 GPa, and aged them: it put a vacancy (neutral, and +2) or a proton at each O, or a hydride beside each metal atom, relaxed, undid that and relaxed again, and kept any form that was over 0.04 eV lower with no O–O or metal–metal bond. A wider search can still find lower ones. A sputtered or ALD film isn't made so, and its structure may differ.", "known_errors": "At 34 sites r²SCAN's search was repeated with twice the effort and another seed. Of their 50 lowest barriers, 37 stayed within 0.05 eV. The rest moved by a median of 24%, and three several-fold, mostly as the defect began in another form. At the full cutoff and with opposite finite differences, 12 hops' r²SCAN prefactors moved by 0.08 of a decade (root mean square; 20%), but the harmonic approximation itself wasn't tested. Converged again in cells eight times as large, in r²SCAN at the lower cutoff, 61 barriers moved by 0.10 eV (root mean square; 12% of their mean), and most where the defect rearranges the film widely. Nine more had saddles whose filled level lay over r²SCAN's conduction edge or within 0.3 eV of it, and at least four of those ionised. Even with their electrons kept at the defect, the nine fell by 25% on average (17% in HSE06 at those structures), and two by over 75%. At the same structures, 31 r²SCAN barriers differed in VASP by 0.05 eV (root mean square; 6%). Against the RPA at the same structures, 36 barriers of defects with H were on average 12% lower in r²SCAN, and 7 to 8% in HSE06 and DD-PBE0, while HISS's scattered by 12%. For 24 of bare vacancies, the root mean square difference was 5% in HSE06 and DD-PBE0, 10% in r²SCAN and 14% in HISS. ", "lab_check": "We found no measured barrier or rate that is known to be this defect's, so these values are unchecked. Models of films' anneals and transistors' drift that were built on like calculations have missed their tests against measurements.", "cell": {"atoms": "In54 Ga18 O108", "side_Å": 13.21, "film's_density_g/cm³": 6.51}, "site": "cell 5, site 76 (In3Ga), an O that was chosen at random, apart from its cell's others", "charges": [{"charge": "+2", "start": {"vacant_O_site_in_the_perfect_film": {"its_metals_(and_how_many_O_each_has)": "Ga at 1.85 Å (5 O), In at 2.13 Å (6 O), In at 2.21 Å (6 O), In at 2.60 Å (6 O)", "Bader_charge_e": -1.32, "electron's_potential_energy_over_the_mean_at_O_eV": 0.03}}, "search": "13 relaxations at neighbouring places, 32 NEBs and 36 saddles", "hops": [{"hop": "the vacancy moves", "saddles_on_the_way": 1, "film's_change": {"furthest_move": "O by 1.98 Å", "move_over_0.5_Å": "4 O and 1 Ga", "bonds_broken": "3 In–O and 2 Ga–O", "bonds_made": "1 In–O and 1 Ga–O"}, "saddle": {"its_unstable_mode_moves_most": "O", "moving_O's_metals": "Ga at 1.85 Å (5 O), In at 2.12 Å (6 O), In at 2.24 Å (6 O)", "atoms_within_3.5_Å_of_the_moving_O_xyz": "O 0.00 0.00 0.00; Ga -1.58 -0.12 0.96; In 1.01 0.22 -1.85; In 0.88 -2.01 0.45; O -0.89 -1.96 1.58; O 2.38 -1.14 -0.72; O -2.40 1.43 -0.02; In 1.40 2.42 0.76; O -1.47 0.69 2.60; O -0.50 -0.99 -2.95; O 2.08 2.06 -1.23; O -0.34 1.88 -2.59; O -0.44 -3.11 -1.10; O 1.56 -1.52 2.56; O 2.93 1.00 1.33; Ga -1.77 -2.08 -1.99", "imaginary_wavenumber_cm⁻¹": 46}, "end": {"metals_about_the_emptied_site": "InGa2"}, "end_over_the_start_eV": {"r²SCAN": -0.6, "HSE06": -0.58, "DD-PBE0": -0.59, "HISS": -0.63, "HSE06, relaxed": -0.59}, "barrier_eV": {"r²SCAN": 0.53, "HSE06": 0.7, "DD-PBE0": 0.71, "HISS": 0.93}, "barrier's_range_across_methods": {"eV": 0.41, "percent_of_their_mean": 57}, "zero-point_change_eV": -0.08, "rates": {"100 °C": {"prefactor_THz": 91.0, "log10_of_the_rate_per_second": {"r²SCAN": 6.9, "HSE06": 4.5, "DD-PBE0": 4.3, "HISS": 1.3}, "range_in_decades": 5.5}, "250 °C": {"prefactor_THz": 66.0, "log10_of_the_rate_per_second": {"r²SCAN": 8.8, "HSE06": 7.1, "DD-PBE0": 7.0, "HISS": 4.8}, "range_in_decades": 3.9}, "400 °C": {"prefactor_THz": 58.0, "log10_of_the_rate_per_second": {"r²SCAN": 9.8, "HSE06": 8.5, "DD-PBE0": 8.4, "HISS": 6.8}, "range_in_decades": 3.1}}, "notes": ["At the saddle, a run in relaxed HSE06 failed."]}, {"hop": "the vacancy moves", "saddles_on_the_way": 4, "film's_change": {"furthest_move": "O by 3.11 Å", "move_over_0.5_Å": "7 O and 1 Ga", "bonds_broken": "12 In–O and 1 Ga–O", "bonds_made": "6 In–O and 1 Ga–O"}, "saddle": {"its_unstable_mode_moves_most": "O", "moving_O's_metals": "In at 2.05 Å (6 O), In at 2.06 Å (6 O), In at 2.24 Å (6 O)", "atoms_within_3.5_Å_of_the_moving_O_xyz": "O 0.00 0.00 0.00; In -1.29 1.46 0.65; In 1.13 -1.71 -0.14; In 1.45 1.38 -1.00; O 2.56 0.24 0.55; O 0.43 0.32 -2.63; O -0.79 -2.60 1.06; O -0.06 2.90 -0.50; In -1.11 -1.13 -2.49; In 1.52 0.62 2.45; O -2.38 -0.38 1.72; O 0.07 2.14 2.18; O -0.19 -2.82 -1.46; O -2.92 1.29 -0.67; O 2.46 -1.68 -1.78", "imaginary_wavenumber_cm⁻¹": 128}, "end": {"metals_about_the_emptied_site": "In4"}, "end_over_the_start_eV": {"r²SCAN": -1.63, "HSE06": -1.85, "DD-PBE0": -1.86, "HISS": -2.17, "HSE06, relaxed": -1.86}, "barrier_eV": {"r²SCAN": 0.87, "HSE06": 0.77, "DD-PBE0": 0.77, "HISS": 0.72, "HSE06, relaxed": 0.75}, "barrier's_range_across_methods": {"eV": 0.16, "percent_of_their_mean": 20}, "zero-point_change_eV": 0.02, "rates": {"100 °C": {"prefactor_THz": 5.0, "log10_of_the_rate_per_second": {"r²SCAN": 0.9, "HSE06": 2.2, "DD-PBE0": 2.2, "HISS": 3.0, "HSE06, relaxed": 2.5}, "range_in_decades": 2.1}, "250 °C": {"prefactor_THz": 5.8, "log10_of_the_rate_per_second": {"r²SCAN": 4.3, "HSE06": 5.3, "DD-PBE0": 5.3, "HISS": 5.9, "HSE06, relaxed": 5.5}, "range_in_decades": 1.5}, "400 °C": {"prefactor_THz": 6.2, "log10_of_the_rate_per_second": {"r²SCAN": 6.3, "HSE06": 7.0, "DD-PBE0": 7.0, "HISS": 7.4, "HSE06, relaxed": 7.1}, "range_in_decades": 1.2}}}, {"hop": "the vacancy moves", "saddles_on_the_way": 1, "film's_change": {"furthest_move": "O by 2.36 Å", "move_over_0.5_Å": "7 O, 1 Ga and 1 In", "bonds_broken": "6 In–O and 1 Ga–O", "bonds_made": "1 In–O and 1 Ga–O"}, "saddle": {"its_unstable_mode_moves_most": "O", "moving_O's_metals": "In at 2.04 Å (5 O), In at 2.05 Å (5 O), In at 2.42 Å (7 O)", "atoms_within_3.5_Å_of_the_moving_O_xyz": "O 0.00 0.00 0.00; In 1.02 1.23 1.27; In 0.67 -1.05 -1.64; In -1.46 1.74 -0.85; O -0.47 0.61 -2.57; Ga -2.03 -1.44 1.00; O -2.69 0.35 0.33; O -0.35 2.72 0.72; O -2.25 -1.84 -0.81; O 2.64 -0.25 1.53; O 1.93 -2.35 -0.42; O -1.65 -0.77 2.69; O 0.66 0.81 3.28", "imaginary_wavenumber_cm⁻¹": 66}, "end": {"metals_about_the_emptied_site": "In5"}, "end_over_the_start_eV": {"r²SCAN": 0.65, "HSE06": 0.52, "DD-PBE0": 0.52, "HISS": 0.44, "HSE06, relaxed": 0.51}, "barrier_eV": {"r²SCAN": 1.33, "HSE06": 1.18, "DD-PBE0": 1.17, "HISS": 1.08, "HSE06, relaxed": 1.17}, "barrier's_range_across_methods": {"eV": 0.25, "percent_of_their_mean": 21}, "zero-point_change_eV": 0.03, "rates": {"100 °C": {"prefactor_THz": 4.8, "log10_of_the_rate_per_second": {"r²SCAN": -5.3, "HSE06": -3.2, "DD-PBE0": -3.2, "HISS": -1.9, "HSE06, relaxed": -3.1}, "range_in_decades": 3.4}, "250 °C": {"prefactor_THz": 6.2, "log10_of_the_rate_per_second": {"r²SCAN": 0.0, "HSE06": 1.5, "DD-PBE0": 1.5, "HISS": 2.4, "HSE06, relaxed": 1.5}, "range_in_decades": 2.4}, "400 °C": {"prefactor_THz": 6.9, "log10_of_the_rate_per_second": {"r²SCAN": 2.9, "HSE06": 4.0, "DD-PBE0": 4.0, "HISS": 4.8, "HSE06, relaxed": 4.1}, "range_in_decades": 1.9}}}]}, {"charge": "0", "start": {"vacant_O_site_in_the_perfect_film": {"its_metals_(and_how_many_O_each_has)": "Ga at 1.85 Å (5 O), In at 2.13 Å (6 O), In at 2.21 Å (6 O), In at 2.60 Å (6 O)", "Bader_charge_e": -1.32, "electron's_potential_energy_over_the_mean_at_O_eV": 0.03}, "trapped_electrons": {"of_the_highest_filled_level": "Ga with 4 O has 19% (and gains 0.67 e), In with 5 O has 11% (and gains 0.33 e), In with 5 O has 5% (and gains 0.15 e)", "closest_of_those_metals": "Ga–In at 3.15 Å, against 3.54 in the perfect film"}}, "search": "14 relaxations at neighbouring places, 12 NEBs and 12 saddles", "ionising": "It can give electrons to the conduction band. In r²SCAN the lowest such way found has its top 0.13 eV over the start. That is only an upper bound, and has no rate, since the band lies well over its true edge at this k-point.", "hops": "None with a converged saddle and its electrons trapped all the way was found within about 3.5 eV, which doesn't show that there is none."}], "note_on_the_runs": "A run of rough relaxations has up to four, with the time of all and the steps of the longest.", "run_times": ["rough r²SCAN relaxations of a search, in our DFT code, 8 runs (179 atoms): 170 to 451 s each on 8 vCPUs (AMD EPYC).", "rough r²SCAN bands, with their saddles and descents, in our DFT code, 44 runs (179 atoms): 126 to 1,898 s each on 8 vCPUs (AMD EPYC).", "r²SCAN saddle search and single point, in our DFT code, 4 runs (179 atoms): 220 to 605 s each on 8 vCPUs (AMD EPYC).", "single points in HSE06, DD-PBE0, HISS, with the search for lower states, in our DFT code, 6 runs (179 atoms): 38 to 52 s each on one H200.", "r²SCAN relaxation and single point, in our DFT code, 3 runs (179 atoms): 167 to 297 s each on 8 vCPUs (AMD EPYC).", "HSE06 relaxation and single point, in our DFT code, 3 runs (179 atoms): 22 to 32 s each on one H200.", "the whole cell's rough r²SCAN force constants, by finite differences, in our DFT code, 4 runs (179 atoms): 176 to 186 s each on one H200.", "HSE06 saddle search and single point, in our DFT code, 2 runs (179 atoms): 29 s each on one H200.", "the whole cell's rough r²SCAN force constants, by finite differences, in our DFT code (179 atoms): 191 s on one H100.", "single points in r²SCAN, HSE06, DD-PBE0, HISS, with the search for lower states, in our DFT code, 2 runs (179 atoms): 45 s each on one H100."]}